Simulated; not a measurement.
{"series": "Wet etching by HF₂⁻, with 3 further water molecules: Si–NHSiH₃, with OH or F on the centre", "what_changes": "the number of F groups on the centre", "about": "These values are gathered from the members' own records, and the series may have further members that aren't given here. A pair of members is compared in the methods that have both. The methods disagree on it if two put it in opposite orders, each by more than any stated margin, and it's otherwise too close to tell if one is within that margin. Signs are counted likewise. A percentage is null where the mean size is within the margin. Agreement between methods doesn't show that they're right.", "quantities": [{"quantity": "the free-energy barrier at 25 °C, in kJ/mol, as the largest rise from the separate reactants, their complex or an intermediate", "methods_and_checks": ["Each cluster is a free molecule, whose name gives the bond that breaks after a dash, or as atoms 1 and 2 of its SMILES, and one step's rate isn't a film's etch rate. The functionals' values are def2-TZVPD single points by PySCF 2.15.1, in SMD water unless another continuum is named, on B3LYP-D4's structures, which a learned potential proposed, and with B3LYP-D4's vibrations. Any CCSD(T) is Psi4 1.11's DLPNO, with MP2's correction to the basis limit and ωB97M-V's solvation. The separate reactants are the cluster alone, and the etchant with its waters, each at 1 mol/L but for water, which is pure. Every method's barrier is along the path whose top is the lowest found by ωB97M-V, though it may start from a minimum beside that path, and every method's highest free energy is on that same path, which needn't be the lowest by the other methods. These calculations missed their check against measurements. ωB97M-V's barriers are 13 kJ/mol (17%) off on average for molecules in water, and order 49 of 53 clearly different pairs rightly, but its differences are about as far off as the measured ones are large. Against films' etch rates it's 27 kJ/mol (30%) off for Si, Ge and their compounds, and 44 (54%) too low for metals' oxides. It orders only 24 of 35 clear pairs of films rightly, and wrongly makes nitride faster than silica in dilute HF, and Ge slower than Si in H₂O₂."], "members": [{"member": "Si(OH)₃–NHSiH₃", "note": "Associative.", "ωB97M-V": 66.3, "PBE0-D3(BJ)": 60.8, "r²SCAN-D4": 45.4, "LC-ωPBE-D3(BJ)": 69.0, "CCSD(T)": 76.8, "ωB97M-V in C-PCM": 66.6}, {"member": "Si(OH)₂F–NHSiH₃", "note": "Associative.", "ωB97M-V": 45.6, "PBE0-D3(BJ)": 43.7, "r²SCAN-D4": 31.5, "LC-ωPBE-D3(BJ)": 50.7, "CCSD(T)": 59.8, "ωB97M-V in C-PCM": 41.5}, {"member": "Si(OH)F₂–NHSiH₃", "note": "Associative.", "ωB97M-V": 30.0, "PBE0-D3(BJ)": 32.8, "r²SCAN-D4": 21.9, "LC-ωPBE-D3(BJ)": 39.1, "CCSD(T)": 38.1, "ωB97M-V in C-PCM": 25.5}, {"member": "SiF₃–NHSiH₃", "note": "Associative. Its record lists a doubt.", "ωB97M-V": 33.2, "PBE0-D3(BJ)": 33.0, "r²SCAN-D4": 28.5, "LC-ωPBE-D3(BJ)": 37.3, "CCSD(T)": 39.1, "ωB97M-V in C-PCM": 34.3}], "agreement": {"margin": 4.0, "all methods": {"on_each_member's_sign": {"agree": 4, "disagree": 0}, "on_each_pair's_order": {"agree": 4, "disagree": 0, "too_close_to_tell": 2}}, "PBE0-D3(BJ) against ωB97M-V": {"on_each_member's_sign": {"agree": 4, "disagree": 0}, "on_each_pair's_order": {"agree": 5, "disagree": 0, "too_close_to_tell": 1}, "mean_difference": -1.2, "mean_absolute_difference_as_percent_of_the_mean_size": 5.9, "mean_absolute_difference_in_changes_between_members_as_percent_of_their_mean_size": 21.9}, "r²SCAN-D4 against ωB97M-V": {"on_each_member's_sign": {"agree": 4, "disagree": 0}, "on_each_pair's_order": {"agree": 4, "disagree": 0, "too_close_to_tell": 2}, "mean_difference": -12.0, "mean_absolute_difference_as_percent_of_the_mean_size": 27.3, "mean_absolute_difference_in_changes_between_members_as_percent_of_their_mean_size": 45.0}, "LC-ωPBE-D3(BJ) against ωB97M-V": {"on_each_member's_sign": {"agree": 4, "disagree": 0}, "on_each_pair's_order": {"agree": 5, "disagree": 0, "too_close_to_tell": 1}, "mean_difference": 5.25, "mean_absolute_difference_as_percent_of_the_mean_size": 12.0, "mean_absolute_difference_in_changes_between_members_as_percent_of_their_mean_size": 16.7}, "CCSD(T) against ωB97M-V": {"on_each_member's_sign": {"agree": 4, "disagree": 0}, "on_each_pair's_order": {"agree": 5, "disagree": 0, "too_close_to_tell": 1}, "mean_difference": 9.67, "mean_absolute_difference_as_percent_of_the_mean_size": 22.1, "mean_absolute_difference_in_changes_between_members_as_percent_of_their_mean_size": 22.5}, "ωB97M-V in C-PCM against ωB97M-V": {"on_each_member's_sign": {"agree": 4, "disagree": 0}, "on_each_pair's_order": {"agree": 5, "disagree": 0, "too_close_to_tell": 1}, "mean_difference": -1.8, "mean_absolute_difference_as_percent_of_the_mean_size": 5.7, "mean_absolute_difference_in_changes_between_members_as_percent_of_their_mean_size": 17.5}}}, {"quantity": "the path's highest free energy above the separate reactants at 25 °C, in kJ/mol", "methods_and_checks": ["Each cluster is a free molecule, whose name gives the bond that breaks after a dash, or as atoms 1 and 2 of its SMILES, and one step's rate isn't a film's etch rate. The functionals' values are def2-TZVPD single points by PySCF 2.15.1, in SMD water unless another continuum is named, on B3LYP-D4's structures, which a learned potential proposed, and with B3LYP-D4's vibrations. Any CCSD(T) is Psi4 1.11's DLPNO, with MP2's correction to the basis limit and ωB97M-V's solvation. The separate reactants are the cluster alone, and the etchant with its waters, each at 1 mol/L but for water, which is pure. Every method's barrier is along the path whose top is the lowest found by ωB97M-V, though it may start from a minimum beside that path, and every method's highest free energy is on that same path, which needn't be the lowest by the other methods. These calculations missed their check against measurements. ωB97M-V's barriers are 13 kJ/mol (17%) off on average for molecules in water, and order 49 of 53 clearly different pairs rightly, but its differences are about as far off as the measured ones are large. Against films' etch rates it's 27 kJ/mol (30%) off for Si, Ge and their compounds, and 44 (54%) too low for metals' oxides. It orders only 24 of 35 clear pairs of films rightly, and wrongly makes nitride faster than silica in dilute HF, and Ge slower than Si in H₂O₂."], "members": [{"member": "Si(OH)₃–NHSiH₃", "ωB97M-V": 66.3, "PBE0-D3(BJ)": 60.8, "r²SCAN-D4": 45.4, "LC-ωPBE-D3(BJ)": 69.0, "CCSD(T)": 76.8, "ωB97M-V in C-PCM": 66.6}, {"member": "Si(OH)₂F–NHSiH₃", "ωB97M-V": 45.6, "PBE0-D3(BJ)": 43.7, "r²SCAN-D4": 31.5, "LC-ωPBE-D3(BJ)": 50.7, "CCSD(T)": 59.8, "ωB97M-V in C-PCM": 41.5}, {"member": "Si(OH)F₂–NHSiH₃", "ωB97M-V": 30.0, "PBE0-D3(BJ)": 32.8, "r²SCAN-D4": 21.9, "LC-ωPBE-D3(BJ)": 39.1, "CCSD(T)": 38.1, "ωB97M-V in C-PCM": 25.5}, {"member": "SiF₃–NHSiH₃", "ωB97M-V": 33.2, "PBE0-D3(BJ)": 33.0, "r²SCAN-D4": 27.9, "LC-ωPBE-D3(BJ)": 37.3, "CCSD(T)": 39.1, "ωB97M-V in C-PCM": 34.3}], "agreement": {"margin": 4.0, "all methods": {"on_each_member's_sign": {"agree": 4, "disagree": 0}, "on_each_pair's_order": {"agree": 4, "disagree": 0, "too_close_to_tell": 2}}, "PBE0-D3(BJ) against ωB97M-V": {"on_each_member's_sign": {"agree": 4, "disagree": 0}, "on_each_pair's_order": {"agree": 5, "disagree": 0, "too_close_to_tell": 1}, "mean_difference": -1.2, "mean_absolute_difference_as_percent_of_the_mean_size": 5.9, "mean_absolute_difference_in_changes_between_members_as_percent_of_their_mean_size": 21.9}, "r²SCAN-D4 against ωB97M-V": {"on_each_member's_sign": {"agree": 4, "disagree": 0}, "on_each_pair's_order": {"agree": 4, "disagree": 0, "too_close_to_tell": 2}, "mean_difference": -12.1, "mean_absolute_difference_as_percent_of_the_mean_size": 27.6, "mean_absolute_difference_in_changes_between_members_as_percent_of_their_mean_size": 43.5}, "LC-ωPBE-D3(BJ) against ωB97M-V": {"on_each_member's_sign": {"agree": 4, "disagree": 0}, "on_each_pair's_order": {"agree": 5, "disagree": 0, "too_close_to_tell": 1}, "mean_difference": 5.25, "mean_absolute_difference_as_percent_of_the_mean_size": 12.0, "mean_absolute_difference_in_changes_between_members_as_percent_of_their_mean_size": 16.7}, "CCSD(T) against ωB97M-V": {"on_each_member's_sign": {"agree": 4, "disagree": 0}, "on_each_pair's_order": {"agree": 5, "disagree": 0, "too_close_to_tell": 1}, "mean_difference": 9.67, "mean_absolute_difference_as_percent_of_the_mean_size": 22.1, "mean_absolute_difference_in_changes_between_members_as_percent_of_their_mean_size": 22.5}, "ωB97M-V in C-PCM against ωB97M-V": {"on_each_member's_sign": {"agree": 4, "disagree": 0}, "on_each_pair's_order": {"agree": 5, "disagree": 0, "too_close_to_tell": 1}, "mean_difference": -1.8, "mean_absolute_difference_as_percent_of_the_mean_size": 5.7, "mean_absolute_difference_in_changes_between_members_as_percent_of_their_mean_size": 17.5}}}]}